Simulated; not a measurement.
{"material": "P-3m1 Sc₂C(01-11) on I4₁/a SrZnF₄(101)", "family": "metals on semiconductors and insulators", "design": {"substrate": "SrZnF4", "film": "Sc2C", "fit": 1}, "method": "One abrupt interface between two stoichiometric slabs in vacuum, at 0 K, with the film strained to the substrate. Indices are on the axes of each space group's standard setting. Each crystal was relaxed beforehand in r²SCAN+rVV10 in VASP. The learned potential PET-MAD ranked its faces and endings, and with D3 chose the arrangement, and but for magnetic metals and some other magnets set the film's thinning and inner displacements and each slab's far face, which DFT holds as they are. r²SCAN+rVV10 in our DFT code (PAW, 480 eV, dipole correction) relaxed up to 6 Å on each side of the interface, and the same atoms of each slab alone, for up to three pairs of endings. The values are those of the pair with the highest work of separation less the cost of its two cuts, which is the potential's less what the bare slabs gain in DFT. Band edges are those of the unstrained bulk crystals in HSE06, plus any spin–orbit shift from r²SCAN in VASP, lined up by the atoms' potentials in each slab's middle, and followed to the interface along any field there.", "check_against_measurements": {"summary": "The barriers were compared with published measurements on 249 pairs, whatever face was measured and with a pair's two barriers related by its measured gap, and were 0.45 eV off for electrons and 0.53 for holes (root mean square), with the largest misses on wide gaps. Their differences between two substrates under one metal beat predicting none, though for electrons only narrowly without the gaps of over 5 eV, but those between two metals on one substrate didn't: they were 0.44 eV off against 0.38, though 70% of those measured at 0.2 eV or more had the right sign. The works were compared with those of 62 pairs, mostly from liquid drops on ceramics or glass and then raised by 28% (the median by which the solid metals' calculated surface energies exceed their liquids' measured surface tensions), and were 0.76 J/m² too high on average, most of all on nitrides, SiC and diamond, and their differences were worse than predicting none (1.04 against 0.54 J/m²). The dipole is unchecked. Where two metals' barriers were calculated to differ by 0.65 eV or more, the measured difference was typically a third of that, so a ranking of metals is the calculation's, and may not hold in real contacts. The 25 electron barriers that were calculated at 0.6 eV or less, with 1.5 eV or more for holes, were 0.5 eV too low on average. About a fifth of the library was added after this comparison: most of its magnets, ordered alloys and semimetals, every crystal of over 24 atoms, and those with Pr, Nd or a noble gas. Eleven electron barriers with those metals, seven of them Cr's, were then 0.77 eV off, or 0.43 without Cr on BN, which was 2.2 eV too low. Three more were stopped unfinished.", "properties": {"electron barrier": {"bar": "missed, with an error in a change of substrate of 0.63 eV, against a bar of 0.40 and 1.31 for predicting no change", "least_change_taken_as_resolved": "0.65 eV"}, "hole barrier": {"bar": "missed, with an error in a change of substrate of 0.80 eV, against a bar of 0.40 and 1.71 for predicting no change", "least_change_taken_as_resolved": "0.8 eV"}}, "failed": {"a barrier's change between two metals on one substrate": "an error of 0.44 eV, against a bar of 0.40 and 0.38 for predicting no change", "work of separation": "an error in a change of 1.04 J/m², against a bar of 0.45 and 0.54 for predicting no change"}}, "known_limit": "Against measurements of liquid metals on crystals with a gap, this method's works of separation did worse than predicting no change. They are those of ideal, clean faces, and can be many times the measured ones, above all on diamond, SiC and nitrides. Our DFT code often warns that a k-mesh, which is shifted off Γ, lacks the crystal's symmetry. For 107 bulk crystals with that warning, the HSE06 gaps were within 0.1 eV of VASP's. Its effect on the slabs is untested.", "warnings": ["Nothing tests how far the two crystals would react in time, or whether this interface could be grown. Other faces, endings or oxygen contents can give very different values."], "caution": "Some of these results are doubtful; see the notes after them.", "substrate": {"formula": "SrZnF4", "space_group": "I4_1/a", "lattice_lengths_A": [5.427, 5.427, 11.55], "face": "(101)", "cells_in_the_ending": 1, "outer_planes_before_relaxing": "F, Zn at 0.4 Å, F at 0.8 Å, F at 1.2 Å", "on_the_relaxed_bare_face": "each element's outermost atom lies at a depth of 0.0 Å for F, 0.8 Å for Zn and 1.4 Å for Sr", "hse06_gap_eV": 7.66, "r2scan_rvv10_gap_without_spin_orbit_coupling_eV": 5.89, "spin_orbit_coupling_included": true, "bare_ionisation_energy_eV": 9.94, "bare_electron_affinity_eV": 2.29}, "film": {"formula": "Sc2C", "space_group": "P-3m1", "lattice_lengths_A": [3.322, 3.322, 5.645], "face": "(01-11)", "cells_in_the_ending": 1, "outer_planes_before_relaxing": "ScC, Sc at 0.6 Å, ScC at 2.7 Å", "on_the_relaxed_bare_face": "each element's outermost atom lies at a depth of 0.0 Å for Sc and 0.3 Å for C", "note": "The lattice lengths are the unstrained crystal's, and the bare levels the strained film's.", "bare_work_function_eV": 3.14}, "fit": "5 cells of Sc₂C(01-11) on 3 of SrZnF₄(101), with [5-4-13] along [1-3-1], in 103.9 Å² and 219 atoms; the film is strained by +0.7% and −2.0% in the plane and +0.2% along its normal", "values": {"electron_barrier_eV": 0.7, "hole_barrier_eV": 6.96, "work_of_separation_J_per_m2": 2.36, "shortest_distance_across_A": 2.03, "interface_dipole_eV": 0.16}, "standard_errors": {}, "definitions": {"electron_barrier_eV": "The substrate's conduction edge less the Fermi level.", "hole_barrier_eV": "The Fermi level less the substrate's valence edge.", "work_of_separation_J_per_m2": "The energy to part the interface into two relaxed slabs, with the film still strained.", "shortest_distance_across_A": "The shortest distance between an atom of the substrate and one of the film.", "interface_dipole_eV": "How far joining raises the film's levels against the substrate's, from where a common vacuum level puts them."}, "search": ["the learned potential PET-MAD, with D3's dispersion, relaxed 32 placings, and has a work of separation of 2.61 J/m² for this one", "SrZnF₄ ends, before relaxing and in one cell of its face, in F, Zn at 0.4 Å, F at 0.8 Å, F at 1.2 Å", "Sc₂C ends, before relaxing and in one cell of its face, in ScC, Sc at 0.6 Å, ScC at 2.7 Å"], "other_endings": [], "bonding": "shortest distance across 2.03 Å (Sc–F, the film's atom first); contacts within 1.17 times their covalent radii and 0.7 Å of both atoms' shortest: Sc–F 16.4 per nm² at 2.03–2.43 Å, Sc–Zn 2.9 per nm² at 2.69–2.80 Å", "structure": {"cell_A": [[8.14, 6.381, 0.0], [-8.14, 6.381, 0.0], [0.0, 0.0, 44.8]], "symbols": "F Zn F F Sr F F Sr F F Zn F F Zn F F Sr F F Sr F F Zn F F Zn F F Sr F F Sr F F Zn F F Zn F F Sr F F Sr F F Zn F F Zn F F Sr F F Sr F F Zn F F Zn F F Sr F F Sr F F Zn F F Zn F F Sr F F Sr F F Zn F F Zn F F Sr F F Sr F F Zn F F Zn F F Sr F F Sr F F Zn F F Zn F F Sr F F Sr F F Zn F F Zn F F Sr F F Sr F F Zn F F Zn F F Sr F F Sr F F Zn F Sc C Sc Sc C Sc Sc C Sc Sc C Sc Sc C Sc Sc C Sc Sc C Sc Sc C Sc Sc C Sc Sc C Sc Sc C Sc Sc C Sc Sc C Sc Sc C Sc Sc C Sc Sc C Sc Sc C Sc Sc C Sc Sc C Sc Sc C Sc Sc C Sc Sc C Sc Sc C Sc Sc C Sc Sc C Sc", "substrate_atoms": 144, "positions_from_the_learned_potential_A": [[1.69, 7.1, 6.93], [2.65, 8.51, 7.71], [-4.15, 3.64, 7.69], [1.49, 10.04, 7.93], [-5.25, 5.72, 8.3], [-1.28, 7.59, 8.57], [1.52, 7.55, 9.57], [-0.05, 9.52, 9.66], [1.02, 11.76, 10.1], [-4.44, 4.76, 10.45], [2.8, 6.84, 10.87], [-1.39, 8.26, 11.29], [1.34, 9.48, 11.71], [-5.43, 4.38, 12.07], [1.8, 6.67, 12.5], [-6.34, 5.87, 12.88], [0.0, 8.15, 13.3], [-4.06, 3.86, 13.32], [1.35, 9.82, 14.5], [-0.0, 11.91, 14.53], [-1.8, 7.81, 14.94], [0.91, 7.01, 15.32], [2.71, 9.3, 15.75], [-4.06, 4.21, 16.15], [-6.79, 5.39, 16.58], [0.0, 6.69, 16.98], [1.8, 8.97, 17.42], [-0.91, 8.17, 17.79], [0.0, 10.45, 18.21], [-4.06, 6.17, 18.23], [-6.79, 5.75, 19.41], [2.71, 7.84, 19.44], [-4.52, 3.74, 19.86], [0.91, 9.32, 20.23], [-5.34, 5.31, 20.52], [1.25, 6.67, 21.2], [-1.47, 7.69, 21.54], [0.16, 8.62, 21.85], [-6.06, 5.08, 22.33], [-0.38, 10.27, 22.81], [-2.74, 6.22, 23.09], [1.29, 8.14, 23.42], [-1.37, 7.84, 24.22], [2.66, 10.05, 24.14], [-4.26, 5.6, 25.06], [-6.75, 5.54, 25.4], [0.21, 7.63, 25.46], [3.03, 6.94, 26.79], [-3.74, 7.1, 6.93], [-2.77, 8.51, 7.71], [-1.44, 10.02, 7.69], [4.2, 3.66, 7.93], [5.6, 5.72, 8.3], [1.43, 1.21, 8.57], [-3.9, 7.55, 9.57], [2.67, 3.14, 9.66], [3.73, 5.38, 10.1], [-1.72, 11.14, 10.45], [-2.62, 6.84, 10.87], [1.32, 1.88, 11.29], [-4.09, 9.48, 11.71], [5.43, 4.38, 12.07], [-3.62, 6.67, 12.5], [4.52, 5.87, 12.88], [-5.43, 8.15, 13.3], [-1.35, 10.24, 13.32], [4.06, 3.44, 14.5], [2.71, 5.53, 14.53], [0.91, 1.43, 14.94], [-4.52, 7.01, 15.32], [-2.71, 9.3, 15.75], [-1.35, 10.59, 16.15], [4.06, 5.39, 16.58], [-5.43, 6.69, 16.98], [-3.62, 8.97, 17.42], [1.8, 1.79, 17.79], [2.71, 4.07, 18.21], [6.79, 6.17, 18.23], [4.06, 5.75, 19.41], [-2.71, 7.84, 19.44], [-1.8, 10.12, 19.86], [3.62, 2.94, 20.23], [5.51, 5.3, 20.52], [-4.18, 6.73, 21.16], [1.29, 1.39, 21.56], [2.86, 2.43, 21.88], [4.8, 4.81, 22.29], [1.99, 3.98, 22.7], [-7.98, 6.34, 23.12], [-4.15, 8.35, 23.46], [1.34, 1.69, 24.49], [-2.38, 9.99, 24.17], [7.03, 5.51, 24.99], [4.27, 5.28, 25.04], [-5.07, 8.02, 25.57], [-1.97, 7.26, 27.93], [7.11, 7.1, 6.93], [-0.06, 2.12, 7.71], [1.28, 3.64, 7.69], [-1.22, 3.66, 7.93], [0.18, 5.72, 8.3], [4.15, 7.59, 8.57], [-1.19, 1.17, 9.57], [-2.76, 3.14, 9.66], [-1.69, 5.38, 10.1], [0.99, 4.76, 10.45], [0.09, 0.46, 10.87], [4.04, 8.26, 11.29], [-1.38, 3.1, 11.71], [0.0, 4.38, 12.07], [7.23, 6.67, 12.5], [-0.91, 5.87, 12.88], [5.43, 8.15, 13.3], [1.37, 3.86, 13.32], [-1.37, 3.44, 14.5], [-2.71, 5.53, 14.53], [3.62, 7.81, 14.94], [6.34, 7.01, 15.32], [-0.0, 2.92, 15.75], [1.37, 4.21, 16.15], [-1.37, 5.39, 16.58], [5.43, 6.69, 16.98], [-0.91, 2.59, 17.42], [4.52, 8.17, 17.79], [-2.71, 4.07, 18.21], [1.37, 6.17, 18.23], [-1.37, 5.75, 19.41], [-0.0, 1.46, 19.44], [0.91, 3.74, 19.86], [-1.8, 2.94, 20.23], [0.05, 5.26, 20.57], [6.8, 6.58, 21.17], [4.07, 7.6, 21.5], [-2.64, 2.44, 21.86], [-0.8, 4.89, 22.29], [-3.54, 3.95, 22.68], [2.91, 6.18, 23.12], [-1.42, 1.95, 23.31], [3.98, 8.07, 24.24], [0.07, 3.67, 24.2], [1.42, 5.5, 25.0], [-1.63, 5.17, 24.99], [5.49, 7.9, 25.5], [-0.1, 0.88, 27.81], [-1.85, 9.71, 37.87], [-1.85, 4.74, 37.59], [-3.47, 6.29, 37.42], [-1.84, 4.68, 35.35], [-3.47, 6.25, 35.17], [-1.84, 7.8, 34.92], [-3.47, 6.08, 32.92], [-1.84, 7.62, 32.62], [-3.47, 9.16, 32.34], [-1.85, 7.43, 30.34], [-3.48, 8.95, 30.08], [-3.48, 4.11, 29.82], [-3.51, 8.84, 27.84], [3.02, 4.05, 27.7], [-1.84, 5.31, 26.98], [1.41, 9.71, 37.87], [1.41, 4.74, 37.59], [-0.22, 6.29, 37.42], [1.41, 4.68, 35.35], [-0.21, 6.25, 35.17], [1.41, 7.8, 34.92], [-0.22, 6.08, 32.92], [1.41, 7.62, 32.62], [-0.22, 9.16, 32.34], [1.4, 7.41, 30.4], [-0.24, 8.97, 30.1], [-0.18, 4.16, 29.82], [-0.27, 8.82, 27.88], [-1.88, 10.36, 27.51], [1.48, 5.47, 27.11], [3.03, 3.33, 37.87], [-5.1, 4.74, 37.59], [-6.73, 6.29, 37.42], [-5.1, 4.68, 35.35], [-6.73, 6.25, 35.17], [-5.1, 7.8, 34.92], [-6.73, 6.08, 32.92], [-5.1, 7.62, 32.62], [1.41, 2.78, 32.34], [-5.1, 7.41, 30.38], [1.41, 2.56, 30.08], [1.42, 10.49, 29.83], [1.45, 2.47, 27.86], [-0.19, 4.01, 27.54], [-5.13, 5.37, 27.03], [-3.48, 3.33, 37.87], [4.67, 4.74, 37.59], [3.04, 6.29, 37.42], [4.67, 4.68, 35.35], [3.04, 6.25, 35.17], [4.67, 7.8, 34.92], [3.04, 6.08, 32.92], [4.67, 7.62, 32.62], [3.04, 9.16, 32.34], [4.69, 7.4, 30.39], [3.04, 8.91, 30.06], [3.04, 4.15, 29.89], [3.04, 8.81, 27.82], [1.42, 10.31, 27.62], [4.58, 5.42, 27.07], [-0.22, 3.33, 37.87], [-0.22, 11.12, 37.59], [6.3, 6.29, 37.42], [-0.22, 11.06, 35.35], [6.3, 6.25, 35.17], [-0.21, 1.42, 34.92], [6.3, 6.08, 32.92], [-0.21, 1.24, 32.62], [-1.84, 2.78, 32.34], [-0.21, 1.04, 30.35], [-1.82, 2.57, 30.09], [-1.87, 10.55, 29.8], [-1.76, 2.43, 27.86], [-3.48, 3.99, 27.59], [-0.2, 11.67, 26.85]], "relaxed_positions_A": [[1.69, 7.1, 6.93], [2.65, 8.51, 7.71], [-4.15, 3.64, 7.69], [1.49, 10.04, 7.93], [-5.25, 5.72, 8.3], [-1.28, 7.59, 8.57], [1.52, 7.55, 9.57], [-0.05, 9.52, 9.66], [1.02, 11.76, 10.1], [-4.44, 4.76, 10.45], [2.8, 6.84, 10.87], [-1.39, 8.26, 11.29], [1.34, 9.48, 11.71], [-5.43, 4.38, 12.07], [1.8, 6.67, 12.5], [-6.34, 5.87, 12.88], [0.0, 8.15, 13.3], [-4.06, 3.86, 13.32], [1.35, 9.82, 14.5], [0.0, 11.91, 14.53], [-1.8, 7.81, 14.94], [0.91, 7.01, 15.32], [2.71, 9.3, 15.75], [-4.06, 4.21, 16.15], [-6.79, 5.39, 16.58], [0.0, 6.69, 16.98], [1.8, 8.97, 17.42], [-0.91, 8.17, 17.79], [0.0, 10.45, 18.21], [-4.06, 6.17, 18.23], [-6.79, 5.75, 19.41], [2.71, 7.84, 19.44], [-4.52, 3.74, 19.86], [0.91, 9.32, 20.23], [-5.4, 5.25, 20.62], [1.39, 6.52, 21.11], [-1.32, 7.55, 21.37], [0.04, 8.76, 21.9], [-6.13, 5.03, 22.39], [-0.54, 10.41, 22.73], [-2.76, 6.28, 23.1], [1.43, 8.29, 23.19], [-1.18, 7.96, 23.88], [2.65, 10.06, 24.26], [-4.23, 5.6, 25.06], [-6.74, 5.68, 25.42], [0.06, 7.59, 25.42], [2.97, 7.02, 26.7], [-3.74, 7.1, 6.93], [-2.77, 8.51, 7.71], [-1.44, 10.02, 7.69], [4.2, 3.66, 7.93], [5.6, 5.72, 8.3], [1.43, 1.21, 8.57], [-3.9, 7.55, 9.57], [2.67, 3.14, 9.66], [3.73, 5.38, 10.1], [-1.72, 11.14, 10.45], [-2.62, 6.84, 10.87], [1.32, 1.88, 11.29], [-4.09, 9.48, 11.71], [5.43, 4.38, 12.07], [-3.62, 6.67, 12.5], [4.52, 5.87, 12.88], [-5.43, 8.15, 13.3], [-1.35, 10.24, 13.32], [4.06, 3.44, 14.5], [2.71, 5.53, 14.53], [0.91, 1.43, 14.94], [-4.52, 7.01, 15.32], [-2.71, 9.3, 15.75], [-1.35, 10.59, 16.15], [4.06, 5.39, 16.58], [-5.43, 6.69, 16.98], [-3.62, 8.97, 17.42], [1.8, 1.79, 17.79], [2.71, 4.07, 18.21], [6.79, 6.17, 18.23], [4.06, 5.75, 19.41], [-2.71, 7.84, 19.44], [-1.8, 10.12, 19.86], [3.62, 2.94, 20.23], [5.48, 5.28, 20.61], [-4.05, 6.53, 21.04], [1.4, 1.32, 21.47], [2.77, 2.59, 21.9], [4.71, 4.8, 22.32], [1.84, 4.08, 22.67], [-7.95, 6.42, 23.17], [-3.98, 8.45, 23.12], [1.49, 1.81, 24.36], [-2.4, 10.03, 24.27], [7.04, 5.55, 25.01], [4.29, 5.4, 25.04], [-4.97, 8.13, 25.56], [-2.0, 7.34, 27.95], [7.11, 7.1, 6.93], [-0.06, 2.12, 7.71], [1.28, 3.64, 7.69], [-1.22, 3.66, 7.93], [0.18, 5.72, 8.3], [4.15, 7.59, 8.57], [-1.19, 1.17, 9.57], [-2.76, 3.14, 9.66], [-1.69, 5.38, 10.1], [0.99, 4.76, 10.45], [0.09, 0.46, 10.87], [4.04, 8.26, 11.29], [-1.38, 3.1, 11.71], [0.0, 4.38, 12.07], [7.23, 6.67, 12.5], [-0.91, 5.87, 12.88], [5.43, 8.15, 13.3], [1.37, 3.86, 13.32], [-1.37, 3.44, 14.5], [-2.71, 5.53, 14.53], [3.62, 7.81, 14.94], [6.34, 7.01, 15.32], [0.0, 2.92, 15.75], [1.37, 4.21, 16.15], [-1.37, 5.39, 16.58], [5.43, 6.69, 16.98], [-0.91, 2.59, 17.42], [4.52, 8.17, 17.79], [-2.71, 4.07, 18.21], [1.37, 6.17, 18.23], [-1.37, 5.75, 19.41], [0.0, 1.46, 19.44], [0.91, 3.74, 19.86], [-1.8, 2.94, 20.23], [0.01, 5.24, 20.66], [6.89, 6.48, 21.11], [4.16, 7.57, 21.42], [-2.7, 2.54, 21.89], [-0.88, 4.85, 22.33], [-3.62, 4.03, 22.65], [2.89, 6.24, 23.15], [-1.29, 2.03, 23.12], [4.07, 8.14, 24.1], [0.02, 3.71, 24.34], [1.34, 5.63, 25.0], [-1.55, 5.42, 25.04], [5.5, 7.99, 25.47], [-0.1, 0.97, 27.7], [-1.86, 9.77, 37.91], [-1.85, 4.8, 37.63], [-3.48, 6.35, 37.46], [-1.85, 4.74, 35.39], [-3.48, 6.31, 35.21], [-1.85, 7.86, 34.96], [-3.48, 6.14, 32.96], [-1.85, 7.68, 32.66], [-3.48, 9.22, 32.38], [-1.86, 7.5, 30.37], [-3.48, 9.03, 30.1], [-3.48, 4.16, 29.83], [-3.52, 8.89, 27.84], [3.01, 4.12, 27.69], [-1.85, 5.37, 27.05], [1.4, 9.77, 37.91], [1.4, 4.8, 37.63], [-0.22, 6.35, 37.46], [1.41, 4.74, 35.39], [-0.22, 6.31, 35.21], [1.41, 7.86, 34.96], [-0.22, 6.14, 32.96], [1.41, 7.68, 32.66], [-0.22, 9.22, 32.38], [1.4, 7.47, 30.43], [-0.25, 9.04, 30.1], [-0.2, 4.22, 29.82], [-0.28, 8.83, 27.85], [-1.87, 10.4, 27.51], [1.46, 5.52, 27.14], [3.03, 3.39, 37.91], [-5.11, 4.8, 37.63], [-6.74, 6.35, 37.46], [-5.11, 4.74, 35.39], [-6.73, 6.31, 35.21], [-5.11, 7.86, 34.96], [-6.74, 6.14, 32.96], [-5.11, 7.68, 32.66], [1.41, 2.84, 32.38], [-5.11, 7.47, 30.41], [1.39, 2.64, 30.1], [1.42, 10.54, 29.78], [1.43, 2.5, 27.89], [-0.2, 4.04, 27.53], [-5.13, 5.39, 27.03], [-3.49, 3.39, 37.91], [4.66, 4.8, 37.63], [3.03, 6.35, 37.46], [4.66, 4.74, 35.39], [3.03, 6.31, 35.21], [4.66, 7.86, 34.96], [3.03, 6.14, 32.96], [4.66, 7.68, 32.66], [3.03, 9.22, 32.38], [4.68, 7.47, 30.42], [3.04, 8.99, 30.12], [3.03, 4.2, 29.88], [3.08, 8.77, 27.86], [1.43, 10.3, 27.56], [4.56, 5.49, 27.08], [-0.23, 3.39, 37.91], [-0.23, 11.18, 37.63], [6.29, 6.35, 37.46], [-0.22, 11.13, 35.39], [6.29, 6.31, 35.21], [-0.22, 1.48, 34.96], [6.29, 6.14, 32.96], [-0.22, 1.3, 32.66], [-1.85, 2.84, 32.38], [-0.22, 1.1, 30.4], [-1.82, 2.64, 30.11], [-1.87, 10.61, 29.78], [-1.77, 2.45, 27.87], [-3.49, 4.03, 27.61], [-0.19, 11.71, 26.88]], "largest_force_eV_per_A": 0.045}, "notes_on_the_results": {"warnings": ["The joined cell has rearranged, moving an atom of F in SrZnF₄ by 3.2 Å, and another search could end elsewhere.", "The crystals have begun to react or mix, and the values include that. These atoms have lost at least half of their shortest bonds to their own crystal, and are bonded to the other: 5 F of SrZnF₄ (from Zn to Sc) and 2 Zn of SrZnF₄ (from F to Sc)."]}, "run_times": ["structure search with the learned potential PET-MAD and D3 (219 atoms): 1,198 s on 16 vCPUs (AMD EPYC).", "r²SCAN+rVV10 potentials and edges of a bulk crystal in our DFT code (12 atoms): 11 s on 16 vCPUs (Intel Xeon).", "HSE06 band edges of a bulk crystal in our DFT code (12 atoms): 19 s on 16 vCPUs (AMD EPYC).", "r²SCAN+rVV10 relaxation of a slab in our DFT code, 3 runs (75 to 219 atoms): 93 to 935 s each on 16 vCPUs (AMD EPYC, Intel Xeon).", "r²SCAN+rVV10 single point of a slab in our DFT code (219 atoms): 279 s on 60 vCPUs (AMD EPYC).", "r²SCAN+rVV10 single point of a slab in our DFT code, 2 runs (75 to 144 atoms): 100 to 287 s each on 16 vCPUs (Intel Xeon)."]}